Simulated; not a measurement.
{"series": "Pt2Al3 (space group P-3m1) with any excess held in solution", "what_changes": "the composition", "about": "These values are gathered from the members' own records, and the series may have further members that aren't given here. A pair of members is compared in the methods that have both. The methods disagree on it if two put it in opposite orders, each by more than any stated margin, and it's otherwise too close to tell if one is within that margin. Signs are counted likewise. A percentage is null where the mean size is within the margin. Agreement between methods doesn't show that they're right.", "quantities": [{"quantity": "the activation energy for carrying Al through the bulk, in the direction where it's least, in eV", "methods_and_checks": ["Plane-wave DFT, on the structures of each member's meta-GGA, which began from a learned potential's search. PBEsol and RPBE are single points. An activation energy is the slope of the net transport's Arrhenius plot at 300 °C, with dilute defects in equilibrium, and includes their formation. In a compound a tracer's can be lower. This method missed its lab check. The main method differed from the measured values of 12 energies of vacancies' formation and migration by 12% on average; 5 elements' activation energies of self-diffusion by 3% on average; 5 elements' diffusion coefficients at high temperatures by a factor of 6.9 on average (all too low); 7 tracers' activation energies in compounds by 27% on average (5 too high); and 4 tracers' diffusion coefficients in compounds by a factor of 110 on average (all too low). Those are in Al, Co, Cu, Mo, MoSi2, Ni2Si, Ni3Al, NiAl, TiAl and W, and we found no firm value for Ru, Rh or Ir. Only the compounds' tracers were outside our limits. Compounds were taken as exactly stoichiometric, though a slight excess of one element can move their energies by more than these misses."], "members": [{"member": "0.2 at.% more Pt", "note": "For the Pt antisite with a vacancy: The potential's search left paths untried or unsettled that might be lower.", "r²SCAN": 1.98, "PBEsol": 2.12, "RPBE": 1.64}, {"member": "stoichiometric", "r²SCAN": 2.17, "PBEsol": 1.81, "RPBE": 1.91}, {"member": "0.2 at.% more Al", "note": "For the Al antisite with a vacancy: The potential's search left paths untried or unsettled that might be lower.", "r²SCAN": 1.43, "PBEsol": 1.14, "RPBE": 1.26}], "agreement": {"margin": 0.05, "all methods": {"on_each_member's_sign": {"agree": 3, "disagree": 0}, "on_each_pair's_order": {"agree": 2, "disagree": 1}}, "PBEsol against r²SCAN": {"on_each_member's_sign": {"agree": 3, "disagree": 0}, "on_each_pair's_order": {"agree": 2, "disagree": 1}, "mean_difference": -0.17, "mean_absolute_difference_as_percent_of_the_mean_size": 14.2, "mean_absolute_difference_in_changes_between_members_as_percent_of_their_mean_size": 67.6}, "RPBE against r²SCAN": {"on_each_member's_sign": {"agree": 3, "disagree": 0}, "on_each_pair's_order": {"agree": 3, "disagree": 0}, "mean_difference": -0.257, "mean_absolute_difference_as_percent_of_the_mean_size": 13.8, "mean_absolute_difference_in_changes_between_members_as_percent_of_their_mean_size": 23.0}}}, {"quantity": "the activation energy for carrying Pt through the bulk, in the direction where it's least, in eV", "methods_and_checks": ["Plane-wave DFT, on the structures of each member's meta-GGA, which began from a learned potential's search. PBEsol and RPBE are single points. An activation energy is the slope of the net transport's Arrhenius plot at 300 °C, with dilute defects in equilibrium, and includes their formation. In a compound a tracer's can be lower. This method missed its lab check. The main method differed from the measured values of 12 energies of vacancies' formation and migration by 12% on average; 5 elements' activation energies of self-diffusion by 3% on average; 5 elements' diffusion coefficients at high temperatures by a factor of 6.9 on average (all too low); 7 tracers' activation energies in compounds by 27% on average (5 too high); and 4 tracers' diffusion coefficients in compounds by a factor of 110 on average (all too low). Those are in Al, Co, Cu, Mo, MoSi2, Ni2Si, Ni3Al, NiAl, TiAl and W, and we found no firm value for Ru, Rh or Ir. Only the compounds' tracers were outside our limits. Compounds were taken as exactly stoichiometric, though a slight excess of one element can move their energies by more than these misses."], "members": [{"member": "0.2 at.% more Pt", "note": "For the Pt antisite with a vacancy: The potential's search left paths untried or unsettled that might be lower.", "r²SCAN": 2.08, "PBEsol": 2.19, "RPBE": 1.69}, {"member": "stoichiometric", "r²SCAN": 3.79, "PBEsol": 3.4, "RPBE": 3.34}, {"member": "0.2 at.% more Al", "note": "For the Al antisite with a vacancy: The potential's search left paths untried or unsettled that might be lower.", "r²SCAN": 2.8, "PBEsol": 2.62, "RPBE": 2.3}], "agreement": {"margin": 0.05, "all methods": {"on_each_member's_sign": {"agree": 3, "disagree": 0}, "on_each_pair's_order": {"agree": 3, "disagree": 0}}, "PBEsol against r²SCAN": {"on_each_member's_sign": {"agree": 3, "disagree": 0}, "on_each_pair's_order": {"agree": 3, "disagree": 0}, "mean_difference": -0.153, "mean_absolute_difference_as_percent_of_the_mean_size": 7.8, "mean_absolute_difference_in_changes_between_members_as_percent_of_their_mean_size": 29.2}, "RPBE against r²SCAN": {"on_each_member's_sign": {"agree": 3, "disagree": 0}, "on_each_pair's_order": {"agree": 3, "disagree": 0}, "mean_difference": -0.447, "mean_absolute_difference_as_percent_of_the_mean_size": 15.5, "mean_absolute_difference_in_changes_between_members_as_percent_of_their_mean_size": 6.4}}}, {"quantity": "the activation energy for carrying whole formula units through the bulk, in the direction where it's least, in eV", "methods_and_checks": ["Plane-wave DFT, on the structures of each member's meta-GGA, which began from a learned potential's search. PBEsol and RPBE are single points. An activation energy is the slope of the net transport's Arrhenius plot at 300 °C, with dilute defects in equilibrium, and includes their formation. In a compound a tracer's can be lower. This method missed its lab check. The main method differed from the measured values of 12 energies of vacancies' formation and migration by 12% on average; 5 elements' activation energies of self-diffusion by 3% on average; 5 elements' diffusion coefficients at high temperatures by a factor of 6.9 on average (all too low); 7 tracers' activation energies in compounds by 27% on average (5 too high); and 4 tracers' diffusion coefficients in compounds by a factor of 110 on average (all too low). Those are in Al, Co, Cu, Mo, MoSi2, Ni2Si, Ni3Al, NiAl, TiAl and W, and we found no firm value for Ru, Rh or Ir. Only the compounds' tracers were outside our limits. Compounds were taken as exactly stoichiometric, though a slight excess of one element can move their energies by more than these misses."], "members": [{"member": "0.2 at.% more Pt", "note": "For the Pt antisite with a vacancy: The potential's search left paths untried or unsettled that might be lower.", "r²SCAN": 2.08, "PBEsol": 2.18, "RPBE": 1.69}, {"member": "stoichiometric", "r²SCAN": 3.79, "PBEsol": 3.4, "RPBE": 3.34}, {"member": "0.2 at.% more Al", "note": "For the Al antisite with a vacancy: The potential's search left paths untried or unsettled that might be lower.", "r²SCAN": 2.8, "PBEsol": 2.62, "RPBE": 2.3}], "agreement": {"margin": 0.05, "all methods": {"on_each_member's_sign": {"agree": 3, "disagree": 0}, "on_each_pair's_order": {"agree": 3, "disagree": 0}}, "PBEsol against r²SCAN": {"on_each_member's_sign": {"agree": 3, "disagree": 0}, "on_each_pair's_order": {"agree": 3, "disagree": 0}, "mean_difference": -0.157, "mean_absolute_difference_as_percent_of_the_mean_size": 7.7, "mean_absolute_difference_in_changes_between_members_as_percent_of_their_mean_size": 28.7}, "RPBE against r²SCAN": {"on_each_member's_sign": {"agree": 3, "disagree": 0}, "on_each_pair's_order": {"agree": 3, "disagree": 0}, "mean_difference": -0.447, "mean_absolute_difference_as_percent_of_the_mean_size": 15.5, "mean_absolute_difference_in_changes_between_members_as_percent_of_their_mean_size": 6.4}}}]}